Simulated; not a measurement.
{"formula": "CmHO", "space_group": "F-43m", "property": "orbital make-up of the electronic states", "method": {"name": "r²SCAN, with Löwdin's projections of the states", "program": "our DFT code", "known_error": "In our tests on 61 crystals, our DFT code and VASP agreed within 0.05 eV on a centre and 1 point on a share nine times in ten, but another choice of orbitals often changes a share by 10 to 60% of itself, and typically moves a centre by 0.1 eV, or by 0.3 for an early metal's d and 0.7 for a metal's p."}, "notes": ["Our DFT code projects the states on free atoms' orbitals, made orthogonal by Löwdin's method, and our own script averages over energy, so counts and shares are approximate.", "A shell's centre is the mean energy of the middle 80% of its filled states, over all its element's atoms, and its marks are the means around their 10% and 90% points. Its count includes its share of the bonds, so a formally empty shell has one too.", "What a shell has below the lowest energy that is counted, as in the 2s bands of N, O and F, is left out, so its count can be short.", "Energies are from the valence-band top, and states are counted down to −12 eV. A shell may have gaps between its marks, so its centre is a mean and needn't be a level. Weight in a distant band can pull a mark far out, and the centre too.", "In reality the 5f states of Cm are much changed by spin–orbit coupling and by correlation, which are left out, so their figures are only a rough guide.", "The shares of the highest filled and the lowest empty state are means over any states that are degenerate with them. Those within 0.3 eV can differ, since a flatter band nearby can outweigh that state.", "The rest of the states lies in shells that aren't named, such as most elements' outer s, or in no orbital, as between the atoms. Most metals' empty p shells aren't projected on, so their neighbours' counts and shares take in part of that weight.", "The d shell of Cm is wide enough to take in part of the neighbours' states, so its weight in the filled states can be too high.", "The remaining notes are on the crystal's structure and ground state.", "Nearly all the compounds of Cm from which the hull is built are copies of like elements' compounds, so a missing competing phase is likelier than usual.", "The gap in r²SCAN is typically 20 to 30% too narrow, by our tests.", "With spin–orbit coupling a gap in r²SCAN is usually too narrow, so it needn't be nearer the real one than the gap without.", "r²SCAN can choose the wrong magnetic order, or give one to a crystal that really has none."], "values": {"filled_shells": {"Cm 6d": {"electrons_per_atom": 1.4, "centre_eV": -3.42, "lower_mark_eV": -4.8, "upper_mark_eV": -1.5}, "Cm 5f": {"electrons_per_atom": 7.1, "centre_eV": -1.68, "lower_mark_eV": -2.9, "upper_mark_eV": -1.0}, "O 2p": {"electrons_per_atom": 4.8, "centre_eV": -3.33, "lower_mark_eV": -4.6, "upper_mark_eV": -1.5}, "H 1s": {"electrons_per_atom": 1.2, "centre_eV": -2.84, "lower_mark_eV": -4.8, "upper_mark_eV": -0.6}}, "shares_within_0.3_eV_of_the_valence_band_top_percent": {"Cm 5f": 48, "O 2p": 24, "H 1s": 19, "Cm 6d": 6, "the rest": 3}, "shares_within_0.3_eV_of_the_conduction_band_bottom_percent": {"Cm 6d": 50, "Cm 5f": 37, "O 2p": 9, "the rest": 3}, "shares_of_the_highest_filled_state_percent": {"Cm 5f": 45, "O 2p": 28, "H 1s": 20, "Cm 6d": 4, "the rest": 3}, "shares_of_the_lowest_empty_state_percent": {"Cm 6d": 53, "Cm 5f": 34, "O 2p": 9, "the rest": 4}}, "structure": {"cell": {"a": 5.468}, "sites": [["Cm", "4a", 0, 0, 0], ["O", "4c", 0.25, 0.25, 0.25], ["H", "4d", 0.75, 0.75, 0.75]], "relaxed_in": "r²SCAN", "starting_structure": "a guess, made by putting other elements into another crystal's structure, with its cell estimated from like compounds, by learned potentials and a fit to DFT's volumes"}, "ground_state": {"method": "r²SCAN", "program": "our DFT code", "energy_above_hull_meV_per_atom": 0, "magnetic_order": "antiferromagnetic"}, "run_times": {"this_property": ["Our DFT code, r²SCAN single point with density of states (12 atoms, 5×5×5 k-mesh, 12×12×12 k-mesh for the density of states, spin-polarised): 36 s on 16 vCPUs (Intel Xeon)."]}}